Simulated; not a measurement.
{"property": "how strain changes a point defect's energies", "host": "silicon", "formula": "Si", "defect": "Ga on a site of Si paired with Pt on a site of Si", "symbol": "Ga_Si–Pt_Si", "method": "Plane-wave PAW DFT, in a supercell of 256 sites with one k-point away from Γ, Gaussian smearing of 0.01 eV and no symmetry, at 0 K and without vibrations, dispersion or spin–orbit coupling. Each charge starts from its own lowest site, structure and spin, which a search of many sites, rebonded shapes and random moves had found in r²SCAN and HSE06, without strain and with an older build. Other low shapes or spins were tried again here, and any that came lower was taken. HSE06 relaxed the atoms to 0.005 eV/Å without strain, and to 0.01 at each strain of the series. DD-r²SCAN and r²SCAN each moved the atoms again, without strain. Each method has its own lattice and elastic constants, and its cutoff's middle is 390 eV in HSE06, 570 eV in DD-r²SCAN and 570 eV in r²SCAN. DD-r²SCAN is a dielectric-dependent global hybrid on r²SCAN, whose 8.5% of exact exchange is the inverse of r²SCAN's optical permittivity. G₀W₀ gives only the slope of the host's gap, on r²SCAN's orbitals and lattice and among 6×6×6 k-points, and warned that its gap or screening isn't converged. Each relaxed cell was searched for lower electronic states, with an open shell's net spin held. A strained one starts from the unstrained structure and magnetic order, so another form may come lower under strain. Dipoles come from the stress less the perfect supercell's, averaged over the defect's own symmetry. Charged formation energies have Kumagai and Oba's correction, with r²SCAN's static permittivity and its slope in the strain. Their dipoles take the band edge's own slope, in place of the program's estimated offset.", "known_error": "Against measurements, and as a share of their mean size, HSE06 missed the volumes of 12 dopants in Si, Ge, GaAs and diamond by 20% on average, the pressure shifts of 16 levels in Si, Ge, GaAs and InP by 19%, and the traceless dipoles of 6 defects in Si and diamond by 26%, with every clear sign right. Most of those levels' shifts are largely the band's own. No other host was checked, and so no oxide or nitride.", "definitions": "Strain and stress are positive in tension. The conventional cell's a lies along x and its b in the plane of x and y, and tensors are listed as xx, yy, zz, yz, xz and xy. The elastic dipole is minus the formation energy's slope in the strain, with the atoms' chemical potentials fixed. The relaxation volume is that energy's slope in the pressure, where 1 Å³ is 6.24 meV/GPa. It's the crystal's change of volume at a fixed number of sites. An atom's listed neighbours are only its nearest, and may leave out bonds that are over about a tenth longer. A charged defect's values depend on where its electrons go, and have the Fermi level tied to the valence band's top unless they name the conduction band. Where a strain splits either edge, dipoles and slopes take its mean, while the series takes the highest valence state and the lowest conduction one. Under biaxial strain the crystal is a film on the named plane with a free face, and under uniaxial stress a bar along the named direction with free sides, both by linear elasticity. Slopes are for the printed orientation under each equivalent plane or direction. The series takes at each sign the one that lowers the energy most, as if the defect could turn. Each charge is oriented and turned by itself, so the difference of two charges' printed slopes needn't be a level's.", "notes": ["At the charge -1: Another spin lay close in the search, so the spin is uncertain."], "host_crystal": {"space_group": "Fd-3m", "a_b_c_Å": {"HSE06": [5.439, 5.439, 5.439], "DD-r²SCAN": [5.438, 5.438, 5.438], "r²SCAN": [5.444, 5.444, 5.444]}, "volume_per_atom_Å3": {"HSE06": 20.11, "DD-r²SCAN": 20.1, "r²SCAN": 20.17}, "bulk_modulus_GPa": {"HSE06": 98, "DD-r²SCAN": 99, "r²SCAN": 97}, "elastic_constants_in_HSE06_GPa": {"C11": 169, "C12": 63, "C44": 81}, "band_gap_eV": {"HSE06": 1.14, "DD-r²SCAN": 1.13, "r²SCAN": 0.77}, "gap_under_pressure_meV_per_GPa": {"HSE06": -17.8, "DD-r²SCAN": -17.0, "r²SCAN": -17.7, "G₀W₀": -15.4}, "dipole_to_add_per_unit_charge_for_the_conduction_band_in_HSE06_eV": [-1.7, -1.7, -1.7, 0.0, 0.0, 0.0]}, "states": [{"charge": 1, "net_spin_μB": 0, "structure_in_HSE06": {"point_group_within_0.04_Å": "3m", "in_words": "One Pt has 3 Si at 2.35 to 2.36 Å and 1 Ga at 2.50 Å, and lies on a site of Si, which in the perfect crystal has 4 neighbours at a mean 2.35 Å. One Ga has 3 Si at 2.40 Å and 1 Pt at 2.50 Å, and lies 0.16 Å from a site of Si, which in the perfect crystal has 4 neighbours at a mean 2.35 Å.", "nearest_atoms_Å": ["Ga 0.72 -0.72 0.72", "Pt -0.72 0.72 -0.72", "Si -2.09 2.09 0.62", "Si -2.09 -0.62 -2.09", "Si 0.62 2.09 -2.09", "Si 2.02 0.81 2.02", "Si 2.02 -2.02 -0.81", "Si -0.81 -2.02 2.02"]}, "Bader_charges_and_volumes_in_HSE06": "Pt -1.48 e and 30.1 Å³; Ga +0.32 e and 18.4 Å³", "elastic_dipole_eV": {"HSE06": [1.3, 1.3, 1.3, 0.5, -0.5, 0.5], "DD-r²SCAN": [1.0, 1.0, 1.0, 0.5, -0.5, 0.5], "r²SCAN": [1.0, 1.0, 1.0, 0.5, -0.5, 0.5]}, "relaxation_volume_Å3": {"HSE06": 2.1, "DD-r²SCAN": 1.6, "r²SCAN": 1.7}, "relaxation_volume_with_the_Fermi_level_at_the_conduction_band_Å3": {"HSE06": -0.7, "DD-r²SCAN": -1.1, "r²SCAN": -1.1}, "slopes_of_the_formation_energy": {"meV_per_%_of_biaxial_strain": {"(0 0 1), (0 1 0), (1 0 0)": {"HSE06": -16, "DD-r²SCAN": -13, "r²SCAN": -13}}, "meV_per_%_of_strain_under_uniaxial_stress": {"[1 1 0], [1 0 -1], [0 1 1]": {"HSE06": -13, "DD-r²SCAN": -11, "r²SCAN": -12}, "[1 -1 0], [1 0 1], [0 1 -1]": {"HSE06": -2, "DD-r²SCAN": -1, "r²SCAN": -1}}}}, {"charge": 0, "net_spin_μB": 1, "structure_in_HSE06": {"point_group_within_0.04_Å": "m", "in_words": "One Pt has 3 Si at 2.33 to 2.34 Å and 1 Ga at 2.51 Å, and lies on a site of Si, which in the perfect crystal has 4 neighbours at a mean 2.35 Å. One Ga has 3 Si at 2.40 to 2.41 Å and 1 Pt at 2.51 Å, and lies on a site of Si, which in the perfect crystal has 4 neighbours at a mean 2.35 Å. The largest moments, in μB, are 0.22 on Pt, 0.13 on Si and 0.13 on Si.", "nearest_atoms_Å": ["Pt -0.70 0.70 -0.77", "Ga 0.70 -0.70 0.77", "Si -2.00 2.00 0.68", "Si -2.12 -0.74 -1.94", "Si 0.74 2.12 -1.94", "Si -0.75 -2.06 2.10", "Si 2.06 0.75 2.10", "Si 2.05 -2.05 -0.70"]}, "Bader_charges_and_volumes_in_HSE06": "Pt -1.57 e and 30.2 Å³; Ga +0.39 e and 18.0 Å³", "elastic_dipole_eV": {"HSE06": [2.6, 2.6, -0.9, 0.2, -0.2, 4.8], "DD-r²SCAN": [2.3, 2.3, -1.2, 0.3, -0.3, 4.8], "r²SCAN": [2.3, 2.3, -1.2, 0.3, -0.3, 4.7]}, "relaxation_volume_Å3": {"HSE06": 2.4, "DD-r²SCAN": 1.9, "r²SCAN": 1.8}, "slopes_of_the_formation_energy": {"meV_per_%_of_biaxial_strain": {"(0 0 1)": {"HSE06": -59, "DD-r²SCAN": -56, "r²SCAN": -54}, "(0 1 0), (1 0 0)": {"HSE06": 2, "DD-r²SCAN": 6, "r²SCAN": 6}}, "meV_per_%_of_strain_under_uniaxial_stress": {"[1 1 0]": {"HSE06": -79, "DD-r²SCAN": -77, "r²SCAN": -75}, "[1 -1 0]": {"HSE06": 24, "DD-r²SCAN": 25, "r²SCAN": 24}, "[1 0 -1], [0 1 1]": {"HSE06": -1, "DD-r²SCAN": 0, "r²SCAN": 0}, "[1 0 1], [0 1 -1]": {"HSE06": 3, "DD-r²SCAN": 5, "r²SCAN": 6}}}}, {"charge": -1, "net_spin_μB": 0, "structure_in_HSE06": {"point_group_within_0.04_Å": "m", "in_words": "One Pt has 3 Si at 2.31 Å and 1 Ga at 2.51 Å, and lies 0.31 Å from a site of Si, which in the perfect crystal has 4 neighbours at a mean 2.35 Å. One Ga has 3 Si at 2.40 to 2.42 Å and 1 Pt at 2.51 Å, and lies on a site of Si, which in the perfect crystal has 4 neighbours at a mean 2.35 Å.", "nearest_atoms_Å": ["Pt -0.68 0.68 -0.81", "Ga 0.68 -0.68 0.81", "Si -2.13 -0.85 -1.75", "Si 0.85 2.13 -1.75", "Si -1.89 1.89 0.74", "Si -0.69 -2.10 2.19", "Si 2.10 0.69 2.19", "Si 2.08 -2.08 -0.57"]}, "Bader_charges_and_volumes_in_HSE06": "Pt -1.67 e and 29.8 Å³; Ga +0.47 e and 17.4 Å³", "elastic_dipole_eV": {"HSE06": [3.2, 3.2, -3.7, 0.0, 0.0, 9.1], "DD-r²SCAN": [3.0, 3.0, -4.0, 0.1, -0.1, 9.0], "r²SCAN": [3.0, 3.0, -3.9, 0.1, -0.1, 8.8]}, "relaxation_volume_Å3": {"HSE06": 1.4, "DD-r²SCAN": 1.1, "r²SCAN": 1.2}, "relaxation_volume_with_the_Fermi_level_at_the_conduction_band_Å3": {"HSE06": 4.3, "DD-r²SCAN": 3.9, "r²SCAN": 4.0}, "slopes_of_the_formation_energy": {"meV_per_%_of_biaxial_strain": {"(0 0 1)": {"HSE06": -91, "DD-r²SCAN": -90, "r²SCAN": -88}, "(0 1 0), (1 0 0)": {"HSE06": 29, "DD-r²SCAN": 31, "r²SCAN": 31}}, "meV_per_%_of_strain_under_uniaxial_stress": {"[1 1 0]": {"HSE06": -139, "DD-r²SCAN": -138, "r²SCAN": -135}, "[1 -1 0]": {"HSE06": 54, "DD-r²SCAN": 54, "r²SCAN": 52}, "[1 0 -1], [0 1 1], [1 0 1], [0 1 -1]": {"HSE06": 14, "DD-r²SCAN": 15, "r²SCAN": 14}}}}], "levels": [{"transition": "(+1/0)", "above_the_valence_band_eV": {"HSE06": 0.45, "DD-r²SCAN": 0.43, "r²SCAN": 0.31}, "growth_of_its_distance_from_the_valence_band_meV_per_GPa": {"HSE06": 2, "DD-r²SCAN": 1, "r²SCAN": 1}, "growth_of_its_distance_from_the_conduction_band_meV_per_GPa": {"HSE06": -19, "DD-r²SCAN": -18, "r²SCAN": -18}}, {"transition": "(0/-1)", "above_the_valence_band_eV": {"HSE06": 0.75, "DD-r²SCAN": 0.78, "r²SCAN": 0.63}, "growth_of_its_distance_from_the_valence_band_meV_per_GPa": {"HSE06": -6, "DD-r²SCAN": -5, "r²SCAN": -4}, "growth_of_its_distance_from_the_conduction_band_meV_per_GPa": {"HSE06": -12, "DD-r²SCAN": -12, "r²SCAN": -13}}], "agreement_of_the_methods": "Each of the defect's volumes and slopes has 3 methods. Of the 18 that aren't close to zero, they agree on every sign, and their range is a median 9% of the largest size. They agree on the order of the charges' volumes.", "series_in_HSE06": {"hydrostatic_pressure": {"volume_change_%": [-1.5, 0.0, 1.5], "pressure_GPa": [1.52, 0.0, -1.42], "band_gap_eV": [1.109, 1.136, 1.162], "charge_+1": {"change_in_formation_energy_meV": [20, 0, -20], "the_same_at_the_conduction_band_meV": [-7, 0, 6], "mean_distance_from_Pt_to_its_3_nearest_Si_Å": [2.346, 2.356, 2.365], "mean_distance_from_Ga_to_its_3_nearest_Si_Å": [2.386, 2.399, 2.412]}, "charge_0": {"change_in_formation_energy_meV": [22, 0, -22], "mean_distance_from_Pt_to_its_3_nearest_Si_Å": [2.329, 2.337, 2.346], "mean_distance_from_Ga_to_its_3_nearest_Si_Å": [2.388, 2.401, 2.413]}, "charge_-1": {"change_in_formation_energy_meV": [12, 0, -14], "mean_distance_from_Pt_to_its_3_nearest_Si_Å": [2.302, 2.31, 2.318], "mean_distance_from_Ga_to_its_3_nearest_Si_Å": [2.397, 2.409, 2.421]}, "(+1/0)_above_the_valence_band_eV": [0.453, 0.451, 0.449], "(0/-1)_above_the_valence_band_eV": [0.743, 0.753, 0.761]}, "biaxial_strain_on_(0 0 1)_unless_another_is_named": {"strain_%": [-2.0, -1.0, 0.0, 1.0, 2.0], "stress_GPa": [-3.92, -1.9, 0.0, 1.8, 3.49], "volume_change_per_unit_strain": 1.26, "band_gap_eV": [0.89, 1.015, 1.136, 0.965, 0.799], "rise_of_the_valence_top_beyond_its_mean_slope_meV": [97, 46, 0, 86, 169], "what_spin–orbit_coupling_would_add_to_that_rise_meV": [0, 0, 0, -14, -16], "charge_+1": {"change_in_formation_energy_meV": [100, 55, 0, 62, 110], "the_same_at_the_conduction_band_meV": [-146, -66, 0, -109, -227], "mean_distance_from_Pt_to_its_3_nearest_Si_Å": [2.34, 2.348, 2.356, 2.363, 2.371], "mean_distance_from_Ga_to_its_3_nearest_Si_Å": [2.377, 2.388, 2.399, 2.41, 2.421]}, "charge_0": {"plane": ["(0 1 0)", "(0 1 0)", null, "(0 0 1)", "(0 0 1)"], "change_in_formation_energy_meV": [-85, -27, 0, -63, -133], "mean_distance_from_Pt_to_its_3_nearest_Si_Å": [2.322, 2.33, 2.337, 2.344, 2.351], "mean_distance_from_Ga_to_its_3_nearest_Si_Å": [2.378, 2.389, 2.401, 2.411, 2.422]}, "charge_-1": {"plane": ["(0 1 0)", "(0 1 0)", null, "(0 0 1)", "(0 0 1)"], "change_in_formation_energy_meV": [-301, -120, 0, -179, -360], "mean_distance_from_Pt_to_its_3_nearest_Si_Å": [2.298, 2.304, 2.31, 2.316, 2.323], "mean_distance_from_Ga_to_its_3_nearest_Si_Å": [2.384, 2.396, 2.409, 2.419, 2.428]}, "(+1/0)_above_the_valence_band_eV": [0.265, 0.369, 0.451, 0.326, 0.209], "(0/-1)_above_the_valence_band_eV": [0.538, 0.659, 0.753, 0.637, 0.526]}, "uniaxial_stress_along_[1 1 0]_unless_another_is_named": {"strain_%": [-1.0, 0.0, 1.0], "stress_GPa": [-1.76, 0.0, 1.7], "volume_change_per_unit_strain": 0.59, "band_gap_eV": [1.027, 1.136, 1.048], "rise_of_the_valence_top_beyond_its_mean_slope_meV": [74, 0, 40], "what_spin–orbit_coupling_would_add_to_that_rise_meV": [-13, 0, -5], "charge_+1": {"direction": ["[1 -1 0]", null, "[1 1 0]"], "change_in_formation_energy_meV": [73, 0, 24], "the_same_at_the_conduction_band_meV": [-36, 0, -65], "mean_distance_from_Pt_to_its_3_nearest_Si_Å": [2.354, 2.356, 2.361], "mean_distance_from_Ga_to_its_3_nearest_Si_Å": [2.396, 2.399, 2.407]}, "charge_0": {"direction": ["[1 -1 0]", null, "[1 1 0]"], "change_in_formation_energy_meV": [-27, 0, -79], "mean_distance_from_Pt_to_its_3_nearest_Si_Å": [2.335, 2.337, 2.342], "mean_distance_from_Ga_to_its_3_nearest_Si_Å": [2.398, 2.401, 2.408]}, "charge_-1": {"direction": ["[1 -1 0]", null, "[1 1 0]"], "change_in_formation_energy_meV": [-132, 0, -176], "mean_distance_from_Pt_to_its_3_nearest_Si_Å": [2.308, 2.31, 2.314], "mean_distance_from_Ga_to_its_3_nearest_Si_Å": [2.406, 2.409, 2.415]}, "(+1/0)_above_the_valence_band_eV": [0.351, 0.451, 0.349], "(0/-1)_above_the_valence_band_eV": [0.648, 0.753, 0.656]}}, "run_times": ["HSE06 relaxation and search for lower states of the perfect supercell, in the DFT code (256 atoms): 30 s on one H200.", "HSE06 relaxation and search for lower states, in the DFT code, 3 runs (256 atoms): 44 to 85 s each on one H100.", "HSE06 relaxations and searches for lower states under strain of the perfect supercell, in the DFT code, 3 runs (256 atoms): 59 to 105 s each on one H100.", "HSE06 relaxations and searches for lower states under strain of the perfect supercell, in the DFT code, 2 runs (256 atoms): 61 to 65 s each on one H200.", "HSE06 relaxations and searches for lower states under strain, in the DFT code, 3 runs (256 atoms): 290 to 310 s each on one H100.", "r²SCAN relaxation and search for lower states of the perfect supercell, in the DFT code (256 atoms): 229 s on 16 vCPUs (AMD EPYC).", "r²SCAN relaxation, in the DFT code (256 atoms): 503 s on 8 vCPUs (AMD EPYC 9755).", "r²SCAN relaxation, in the DFT code (256 atoms): 354 s on 16 vCPUs (AMD EPYC 9755).", "HSE06 relaxation, in the DFT code, 2 runs (256 atoms): 20 to 21 s each on one H100.", "DD-r²SCAN relaxation and search for lower states of the perfect supercell, in the DFT code (256 atoms): 62 s on one H200.", "DD-r²SCAN relaxation and search for lower states, in the DFT code, 3 runs (256 atoms): 72 to 97 s each on one H100.", "r²SCAN relaxation and search for lower states, in the DFT code, 3 runs (256 atoms): 558 to 983 s each on 16 vCPUs (AMD EPYC 9755)."]}